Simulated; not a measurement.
{"formula": "Ba2Sb2Se5", "space_group": "P2_1", "property": "effective masses", "method": {"name": "r²SCAN+rVV10 without spin–orbit coupling or phonons, as the bare bands' conductivity masses, averaged over each edge's carriers at 300 K", "program": "The DFT code and BoltzTraP2 26.3.1", "known_error": "In our tests against HSE06 with spin–orbit coupling, r²SCAN's mean masses were 8% off for the electrons of 12 semiconductors and 13% off for the holes of nine, which were mostly too light."}, "notes": ["A carrier's mass is the harmonic mean over directions.", "The distance to the next band is the least at one k-point, among the states within 0.1 eV of the edge.", "Spin–orbit coupling on its heavy atoms can change the masses markedly.", "Coordinates of k are in the reciprocal axes of the conventional cell.", "The remaining notes are on the crystal's structure and ground state.", "The gap in r²SCAN+rVV10 is typically 20 to 30% too narrow, by our tests."], "structure": {"cell": {"a": 9.585, "b": 12.673, "c": 10.418, "beta": 116.89}, "sites": [["Ba", "2a", 0.0758, 0, 0.155], ["Ba", "2a", 0.1693, 0.3467, 0.3517], ["Ba", "2a", 0.3136, 0.8438, 0.6443], ["Ba", "2a", 0.4203, 0.5094, 0.8547], ["Sb", "2a", 0.1381, 0.1935, 0.7445], ["Sb", "2a", 0.2513, 0.6606, 0.2457], ["Sb", "2a", 0.2814, 0.774, 0.9965], ["Sb", "2a", 0.4673, 0.0767, 0.4906], ["Se", "2a", 0.0293, 0.2341, 0.9407], ["Se", "2a", 0.077, 0.3776, 0.6291], ["Se", "2a", 0.1275, 0.6762, 0.759], ["Se", "2a", 0.1482, 0.6066, 0.4349], ["Se", "2a", 0.2007, 0.9605, 0.8949], ["Se", "2a", 0.2156, 0.0881, 0.5143], ["Se", "2a", 0.2808, 0.484, 0.1323], ["Se", "2a", 0.3824, 0.177, 0.2581], ["Se", "2a", 0.4438, 0.8876, 0.3857], ["Se", "2a", 0.4481, 0.269, 0.9936]], "relaxed_in": "r²SCAN+rVV10", "starting_structure": "a guess, made by putting other elements into another crystal's structure, and relaxing or resizing it with learned potentials"}, "values": {"electron_mass_mₑ": 0.51, "electron_masses_by_direction_mₑ": {"at 2° from a": 0.21, "along b": 1.6, "at 2° from the normal to the ab plane": 2.6}, "electron_density_of_states_mass_mₑ": 1.6, "effective_density_of_conduction_states_at_300_K_per_cm3": 5.3e+19, "conduction_bottom_at": "near k = (0.51, 0.42, −0.07)", "distance_to_the_next_conduction_band_eV": 0.0, "hole_mass_mₑ": 1.7, "hole_masses_by_direction_mₑ": {"along b": 1.5, "at 13° from the normal to the bc plane": 1.5, "at 13° from c": 2.4}, "hole_density_of_states_mass_mₑ": 2.0, "effective_density_of_valence_states_at_300_K_per_cm3": 7.1e+19, "valence_top_at": "Γ", "distance_to_the_next_valence_band_eV": 0.13}, "ground_state": {"method": "r²SCAN+rVV10", "program": "dft", "energy_above_hull_meV_per_atom": 3, "magnetic_order": "none"}, "run_times": {"this_property": ["r²SCAN+rVV10 single point with band energies, 7 runs (36 atoms, 12 k-points): from 25 s (bands at 2 k-points) to 17 min (bands at 320 k-points) on 16 vCPUs (Intel Xeon), summing to 55 min.", "BoltzTraP2, band interpolation and Boltzmann transport (36 atoms, 8 bands, 651 irreducible k-points): 7 s on 4 vCPUs (AMD EPYC).", "Together these used 15 vCPU-hours."]}}